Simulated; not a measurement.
{"subject": "Diffusion of the Ni vacancy along the coincidence interface of Si-terminated NiSi2(111) with Ti-terminated TiN(111)", "series": ["Vacancies, alone or with a guest, diffusing along the coincidence interface of Si-terminated NiSi2(111) with Ti-terminated TiN(111), in which the moving element changes", "Diffusion of the Ni vacancy along interfaces of NiSi2 (fluorite), in which the liner or cap changes"], "method": "Plane-wave PAW r²SCAN, at a cutoff of 510 eV, with no spin–orbit coupling, zero-point energy, tunnelling or entropy. The periodic cell has 189 sites and one defect, 10.1 Å from its images. Its size is fixed, as are the atoms at its second interface, 16.0 Å away through the NiSi2 and 9.5 Å on the other side. The perfect crystal's cell has 96 sites, and meshes that are about as dense. A learned potential proposed the defect's forms and the hops between them, some of several atoms at once, from 4.5 Å into the NiSi2, where heights are negative, to 1.0 Å beyond the interface. An optimiser of ours then relaxed on r²SCAN's forces the forms that might be lowest, and the forms and saddles of the lowest routes, aiming at 0.03 eV/Å, on 4 k-points and with a Gaussian smearing of 0.25 eV. Those runs had no spin. Hops in which atoms pass from site to site in a ring round the cell, or that take an antisite about half its width from the rest of the defect, were left out. Each relaxed hop was traced from end to end, in steps that move no atom by more than about 1 Å, so a short one may have no points but its ends and its top. No frequencies were calculated. Each energy is a single point on 27 k-points, with a search for lower electronic states, extrapolated from a smearing of 0.15 eV. There the program solves a few k-points and interpolates to the rest, and the search's trials take a coarser mesh. The other methods are such single points on r²SCAN's deciding structures, on 27 k-points, scaled to their own volume of NiSi2: PBEsol (480 eV, lengths × 1.0007) and RPBE (480 eV, lengths × 1.0174). Lengths, charges and moments are r²SCAN's. A route is a chain of hops that carries the defect on without end, at least partly along the named direction, and its migration barrier is its highest point over that defect's lowest form. Either element could hop into the vacancy, making antisites near it (up to three in the search's starts), so the defect is any such group that lacks one Ni atom, and it travels whole. Routes that need a second vacancy are left out. The clean interface has the crystal's composition, and a strongly bound defect may mean that a real one doesn't. Each migration barrier counts from the lowest state in its own cell, so where the interface binds the mover it can have a higher one than the crystal and still carry more.", "known_errors": "In random cases without a gap, a second search, twice as hard and on another potential, changed the easiest direction's value by 0.03 eV on average (2% of the mean value), and by over 0.1 eV in 4 of 32, and the other direction's by 0.02 eV on average (1% of the mean value), and by over 0.1 eV in 3 of 32. In tests, mostly of metals' grain boundaries, a new search in a cell of about twice the area changed the easiest direction's value by 0.15 eV on average (8% of the mean value), and by over 0.1 eV in 7 of 12, and the other direction's by 0.13 eV on average (6% of the mean value), and by over 0.1 eV in 3 of 11. One ordered boundary or interface at 0 K isn't a real one, which is more disordered and has many routes. ", "lab_check": "This sort missed its lab check, of activation energies along wires' interfaces. Differences between liners or caps were off by 0.39 eV, or 128% of their measured size. Real liners and caps are often amorphous, and ours are crystals.", "clean_interface": {"method": "r²SCAN", "surface_cells_of_wire_and_partner": [7, 12], "angle_between_their_shortest_lattice_vectors_deg": 10.9, "wire_strain_percent": 0, "partner_principal_strains_percent": [-2.8, -2.8], "wire_thickness_A": 16.0, "partner_thickness_A": 9.5, "wire_atoms_in_a_full_layer": 21, "wire_atoms_added_at_the_interface": 0, "wires_outer_layers": [{"atoms": 21, "spacing_from_the_partners_first_layer_A": 2.79}], "pairs_across_the_interface": {"Ni-N": {"shortest_A": 3.99}, "Ni-Ti": {"shortest_A": 2.99, "within_3.41_A": {"pairs_per_nm2": 13.7, "mean_A": 3.09}}, "Si-N": {"shortest_A": 3.36}, "Si-Ti": {"shortest_A": 2.43, "within_3.25_A": {"pairs_per_nm2": 27.3, "mean_A": 2.75}}}, "a_layer_of_the_wire": "It has 3 planes, over which its values are means. The outermost plane is 2.09 Å from the partner's first layer.", "work_of_separation_J_m2": 3.46, "work_of_adhesion_against_a_perfect_face_J_m2": 3.46, "work_of_parting_one_layer_within_the_wire_J_m2": 2.17, "found_by": "learned potentials' searches over translations and the number of the wire's formula units, with the lowest forms relaxed in r²SCAN. The orientation and termination were chosen, and the interface was kept sharp."}, "doubts": ["Some of these results are doubtful; see the notes after them."], "in_the_perfect_crystal": [{"defect": "the Ni vacancy", "searched": {"PET-MAD": {"starts": 76, "forms": 44, "paths": 133}, "r²SCAN": {"forms": 8, "paths": 4}}, "forms": [{"form": "A", "emptiest_Ni_site_before_it_was_emptied": {"neighbours_A": {"Si": [2.33, 2.33, 2.33, 2.33, 2.33, 2.33, 2.33, 2.33]}, "next_atom_beyond_those_A": 3.81, "Voronoi_volume_A3": 11.0}, "nearest_atom_to_that_site_now_A": 2.21, "over_the_lowest_form_eV": {"r²SCAN": 0.0}}, {"form": "B", "antisites": ["Si on Ni, 2.3 Å from the empty site"], "element_of_the_empty_site": "Si", "emptiest_Si_site_before_it_was_emptied": {"neighbours_A": {"Ni": [2.33, 2.33, 2.33, 2.33], "Si": [2.69, 2.69, 2.69, 2.69, 2.69, 2.69]}, "next_atom_beyond_those_A": 3.81, "Voronoi_volume_A3": 14.0}, "nearest_atom_to_that_site_now_A": 2.19, "over_the_lowest_form_eV": {"r²SCAN": 0.36}}, {"form": "C", "antisites": ["Si on Ni, 4.5 Å from the empty site"], "element_of_the_empty_site": "Si", "emptiest_Si_site_before_it_was_emptied": {"neighbours_A": {"Ni": [2.33, 2.33, 2.33, 2.33], "Si": [2.69, 2.69, 2.69, 2.69, 2.69, 2.69]}, "next_atom_beyond_those_A": 3.81, "Voronoi_volume_A3": 14.0}, "nearest_atom_to_that_site_now_A": 2.42, "over_the_lowest_form_eV": {"r²SCAN": 0.92}}, {"form": "D", "antisites": ["Ni on Si, 2.3 Å from the empty site", "Si on Ni, 3.8 Å from the empty site"], "element_of_the_empty_site": "Ni", "emptiest_Ni_site_before_it_was_emptied": {"neighbours_A": {"Si": [2.33, 2.33, 2.33, 2.33, 2.33, 2.33, 2.33, 2.33]}, "next_atom_beyond_those_A": 3.81, "Voronoi_volume_A3": 11.0}, "nearest_atom_to_that_site_now_A": 1.92, "over_the_lowest_form_eV": {"r²SCAN": 1.37}}, {"form": "E", "antisites": ["Ni on Si, 2.7 Å from the empty site", "Si on Ni, 2.3 Å from the empty site", "Si on Ni, 2.3 Å from the empty site"], "element_of_the_empty_site": "Si", "emptiest_Si_site_before_it_was_emptied": {"neighbours_A": {"Ni": [2.33, 2.33, 2.33, 2.33], "Si": [2.69, 2.69, 2.69, 2.69, 2.69, 2.69]}, "next_atom_beyond_those_A": 3.81, "Voronoi_volume_A3": 14.0}, "nearest_atom_to_that_site_now_A": 2.0, "over_the_lowest_form_eV": {"r²SCAN": 1.41}}, {"form": "F", "antisites": ["Ni on Si, 2.3 Å from the empty site", "Si on Ni, 3.8 Å from the empty site"], "element_of_the_empty_site": "Ni", "emptiest_Ni_site_before_it_was_emptied": {"neighbours_A": {"Si": [2.33, 2.33, 2.33, 2.33, 2.33, 2.33, 2.33, 2.33]}, "next_atom_beyond_those_A": 3.81, "Voronoi_volume_A3": 11.0}, "nearest_atom_to_that_site_now_A": 1.97, "over_the_lowest_form_eV": {"r²SCAN": 1.61}}, {"form": "G", "antisites": ["Ni on Si, 4.5 Å from the empty site", "Si on Ni, 3.8 Å from the empty site"], "element_of_the_empty_site": "Ni", "emptiest_Ni_site_before_it_was_emptied": {"neighbours_A": {"Si": [2.33, 2.33, 2.33, 2.33, 2.33, 2.33, 2.33, 2.33]}, "next_atom_beyond_those_A": 3.81, "Voronoi_volume_A3": 11.0}, "nearest_atom_to_that_site_now_A": 2.13, "over_the_lowest_form_eV": {"r²SCAN": 1.81}}, {"form": "H", "antisites": ["Ni on Si, 4.5 Å from the empty site", "Si on Ni, 3.8 Å from the empty site"], "element_of_the_empty_site": "Ni", "emptiest_Ni_site_before_it_was_emptied": {"neighbours_A": {"Si": [2.33, 2.33, 2.33, 2.33, 2.33, 2.33, 2.33, 2.33]}, "next_atom_beyond_those_A": 3.81, "Voronoi_volume_A3": 11.0}, "nearest_atom_to_that_site_now_A": 2.07, "over_the_lowest_form_eV": {"r²SCAN": 2.13}}], "main_hops": [{"hop": 1, "between_forms": ["D", "E"], "atoms_that_move_A": [["Si", 1.59]], "Si_at_the_top": {"neighbours_A": {"Ni": [2.18], "Si": [2.32, 2.33]}, "next_atom_beyond_those_A": 2.66, "Voronoi_volume_A3": 15.7, "Bader_charge_e": 0.26}, "top_over_its_two_ends_eV": {"r²SCAN": [0.27, 0.23]}, "top_over_the_lowest_form_eV": {"r²SCAN": 1.64}}, {"hop": 2, "between_forms": ["A", "D"], "atoms_that_move_A": [["Si", 2.18], ["Ni", 2.17]], "Si_at_the_top": {"neighbours_A": {"Si": [2.36, 2.36, 2.37, 2.48, 2.49, 2.54, 2.6], "Ni": [2.74]}, "next_atom_beyond_those_A": 3.69, "Voronoi_volume_A3": 13.6, "Bader_charge_e": 0.2}, "top_over_its_two_ends_eV": {"r²SCAN": [2.23, 0.86]}, "top_over_the_lowest_form_eV": {"r²SCAN": 2.23}}], "lowest_route_in_any_direction": {"hops_in_a_repeat": 4, "repeat_A": 3.8, "highest_hop": 2, "migration_barrier_eV": {"r²SCAN": 2.23, "PBEsol": 2.14, "RPBE": 1.84}}}], "at_the_interface": [{"defect": "the Ni vacancy", "searched": {"PET-MAD": {"starts": 791, "forms": 347, "paths": 706}, "r²SCAN": {"forms": 20, "paths": 20, "further_tops_looked_at": 8}}, "forms": [{"form": "A", "emptiest_Ni_site_before_it_was_emptied": {"height_A": -2.03, "neighbours_A": {"Si": [2.21, 2.23, 2.26, 2.31, 2.32, 2.32, 2.34]}, "next_atom_beyond_those_A": 3.03, "Voronoi_volume_A3": 11.2}, "nearest_atom_to_that_site_now_A": 1.93, "over_the_lowest_form_eV": {"r²SCAN": 0.0}}, {"form": "B", "antisites": ["Si on Ni, 4.4 Å from the empty site"], "atoms_between_sites": ["Si"], "element_of_the_empty_site": "Si", "emptiest_Si_site_before_it_was_emptied": {"height_A": -2.66, "neighbours_A": {"Ni": [2.26, 2.32, 2.32, 2.42], "Si": [2.48, 2.59, 2.67, 2.74, 2.74, 2.74]}, "next_atom_beyond_those_A": 3.74, "Voronoi_volume_A3": 13.6}, "nearest_atom_to_that_site_now_A": 1.63, "host_atoms_well_off_their_sites": 1, "over_the_lowest_form_eV": {"r²SCAN": 0.06}}, {"form": "C", "atoms_between_sites": ["Ni", "Si", "Si", "Si"], "element_of_the_empty_site": "Si", "emptiest_Si_site_before_it_was_emptied": {"height_A": -2.56, "neighbours_A": {"Ni": [2.3, 2.32, 2.36, 2.36], "Si": [2.6, 2.64, 2.66, 2.71, 2.74, 2.79]}, "next_atom_beyond_those_A": 3.6, "Voronoi_volume_A3": 13.8}, "nearest_atom_to_that_site_now_A": 1.7, "host_atoms_well_off_their_sites": 1, "over_the_lowest_form_eV": {"r²SCAN": 0.27}}, {"form": "D", "antisites": ["Ni on Si, 2.3 Å from the empty site", "Si on Ni, 3.8 Å from the empty site"], "atoms_between_sites": ["Si"], "element_of_the_empty_site": "Ni", "emptiest_Ni_site_before_it_was_emptied": {"height_A": -2.03, "neighbours_A": {"Si": [2.21, 2.23, 2.26, 2.31, 2.32, 2.32, 2.34]}, "next_atom_beyond_those_A": 3.03, "Voronoi_volume_A3": 11.2}, "nearest_atom_to_that_site_now_A": 1.45, "over_the_lowest_form_eV": {"r²SCAN": 0.31}}, {"form": "E", "emptiest_Ni_site_before_it_was_emptied": {"height_A": -1.64, "neighbours_A": {"Si": [2.3, 2.3, 2.35, 2.37, 2.37, 2.42, 2.51]}, "next_atom_beyond_those_A": 2.99, "Voronoi_volume_A3": 12.9}, "nearest_atom_to_that_site_now_A": 1.62, "host_atoms_well_off_their_sites": 1, "over_the_lowest_form_eV": {"r²SCAN": 0.32}}, {"form": "F", "antisites": ["Ni on Si, 2.3 Å from the empty site", "Si on Ni, 3.9 Å from the empty site"], "atoms_between_sites": ["Si", "Si"], "element_of_the_empty_site": "Ni", "emptiest_Ni_site_before_it_was_emptied": {"height_A": -2.03, "neighbours_A": {"Si": [2.21, 2.23, 2.26, 2.31, 2.32, 2.32, 2.34]}, "next_atom_beyond_those_A": 3.03, "Voronoi_volume_A3": 11.2}, "nearest_atom_to_that_site_now_A": 1.68, "over_the_lowest_form_eV": {"r²SCAN": 0.32}}, {"form": "G", "antisites": ["Ni on Si, 2.3 Å from the empty site"], "atoms_between_sites": ["Si", "Si"], "element_of_the_empty_site": "Ni", "emptiest_Ni_site_before_it_was_emptied": {"height_A": -2.03, "neighbours_A": {"Si": [2.21, 2.23, 2.26, 2.31, 2.32, 2.32, 2.34]}, "next_atom_beyond_those_A": 3.03, "Voronoi_volume_A3": 11.2}, "nearest_atom_to_that_site_now_A": 1.44, "host_atoms_well_off_their_sites": 1, "over_the_lowest_form_eV": {"r²SCAN": 0.39}}, {"form": "H", "antisites": ["Si on Ni, 2.4 Å from the empty site"], "atoms_between_sites": ["Si"], "element_of_the_empty_site": "Si", "emptiest_Si_site_before_it_was_emptied": {"height_A": -2.66, "neighbours_A": {"Ni": [2.26, 2.32, 2.32, 2.42], "Si": [2.48, 2.59, 2.67, 2.74, 2.74, 2.74]}, "next_atom_beyond_those_A": 3.74, "Voronoi_volume_A3": 13.6}, "nearest_atom_to_that_site_now_A": 1.57, "host_atoms_well_off_their_sites": 1, "over_the_lowest_form_eV": {"r²SCAN": 0.4}}, {"form": "I", "antisites": ["Ni on Si, 2.3 Å from the empty site", "Si on Ni, 3.8 Å from the empty site"], "atoms_between_sites": ["Si"], "element_of_the_empty_site": "Ni", "emptiest_Ni_site_before_it_was_emptied": {"height_A": -2.03, "neighbours_A": {"Si": [2.21, 2.23, 2.26, 2.31, 2.32, 2.32, 2.34]}, "next_atom_beyond_those_A": 3.03, "Voronoi_volume_A3": 11.2}, "nearest_atom_to_that_site_now_A": 1.5, "over_the_lowest_form_eV": {"r²SCAN": 0.42}}, {"form": "J", "atoms_between_sites": ["Ni", "Ni", "Si", "Si", "Si"], "element_of_the_empty_site": "Si", "emptiest_Si_site_before_it_was_emptied": {"height_A": -2.56, "neighbours_A": {"Ni": [2.3, 2.32, 2.36, 2.36], "Si": [2.6, 2.64, 2.66, 2.71, 2.74, 2.79]}, "next_atom_beyond_those_A": 3.6, "Voronoi_volume_A3": 13.8}, "nearest_atom_to_that_site_now_A": 1.87, "host_atoms_well_off_their_sites": 3, "over_the_lowest_form_eV": {"r²SCAN": 0.69}}, {"form": "K", "atoms_between_sites": ["Ni", "Si", "Si"], "element_of_the_empty_site": "Si", "emptiest_Si_site_before_it_was_emptied": {"height_A": -2.66, "neighbours_A": {"Ni": [2.26, 2.32, 2.32, 2.42], "Si": [2.48, 2.59, 2.67, 2.74, 2.74, 2.74]}, "next_atom_beyond_those_A": 3.74, "Voronoi_volume_A3": 13.6}, "nearest_atom_to_that_site_now_A": 2.08, "host_atoms_well_off_their_sites": 2, "over_the_lowest_form_eV": {"r²SCAN": 0.84}}], "main_hops": [{"hop": 1, "between_forms": ["J", "C"], "atoms_that_move_A": [["Ni", 2.22]], "Ni_at_the_top": {"height_A": -2.04, "neighbours_A": {"Si": [2.16, 2.22, 2.25, 2.39, 2.64, 2.81]}, "next_atom_beyond_those_A": 3.17, "Voronoi_volume_A3": 15.3, "Bader_charge_e": -0.53}, "top_over_its_two_ends_eV": {"r²SCAN": [0.76, 1.18]}, "top_over_the_lowest_form_eV": {"r²SCAN": 1.45}}, {"hop": 2, "between_forms": ["I", "K"], "atoms_that_move_A": [["Ni", 2.83], ["Si", 1.07]], "Ni_at_the_top": {"height_A": -1.52, "neighbours_A": {"Si": [2.18, 2.25, 2.3, 2.41, 2.55]}, "next_atom_beyond_those_A": 2.98, "Voronoi_volume_A3": 15.2, "Bader_charge_e": -0.54}, "top_over_its_two_ends_eV": {"r²SCAN": [1.12, 0.69]}, "top_over_the_lowest_form_eV": {"r²SCAN": 1.54}}, {"hop": 3, "between_forms": ["H", "G"], "atoms_that_move_A": [["Ni", 2.04], ["Si", 1.06], ["Si", 1.03], ["Si", 0.95]], "Ni_at_the_top": {"height_A": -2.45, "neighbours_A": {"Si": [2.22, 2.26, 2.27, 2.28, 2.46]}, "next_atom_beyond_those_A": 2.76, "Voronoi_volume_A3": 14.1, "Bader_charge_e": -0.54}, "top_over_its_two_ends_eV": {"r²SCAN": [1.14, 1.16]}, "top_over_the_lowest_form_eV": {"r²SCAN": 1.54}}, {"hop": 4, "between_forms": ["J", "D"], "atoms_that_move_A": [["Ni", 2.25]], "Ni_at_the_top": {"height_A": -2.8, "neighbours_A": {"Si": [2.2, 2.22, 2.29, 2.35, 2.52], "Ni": [2.54]}, "next_atom_beyond_those_A": 3.13, "Voronoi_volume_A3": 14.3, "Bader_charge_e": -0.4}, "top_over_its_two_ends_eV": {"r²SCAN": [0.87, 1.25]}, "top_over_the_lowest_form_eV": {"r²SCAN": 1.57}}], "lowest_route_along_[-101]": {"hops_in_a_repeat": 15, "repeat_A": {"[-101]": 9.52, "[1-21]": 3.3}, "highest_hop": 4, "migration_barrier_eV": {"r²SCAN": 1.57, "PBEsol": 1.44, "RPBE": 1.17}}, "lowest_route_along_[1-21]": {"hops_in_a_repeat": 15, "repeat_A": {"[-101]": 9.52, "[1-21]": 3.3}, "highest_hop": 4, "migration_barrier_eV": {"r²SCAN": 1.57, "PBEsol": 1.44, "RPBE": 1.17}}}], "result": {"in the perfect crystal": {"migration_barrier_eV": {"r²SCAN": 2.23, "PBEsol": 2.14, "RPBE": 1.84}}, "along [-101]": {"migration_barrier_eV": {"r²SCAN": 1.57, "PBEsol": 1.44, "RPBE": 1.17}}, "along [1-21]": {"migration_barrier_eV": {"r²SCAN": 1.57, "PBEsol": 1.44, "RPBE": 1.17}}, "segregation_energy_eV_negative_if_bound": {"r²SCAN": -0.4, "PBEsol": -0.37, "RPBE": -0.34}, "easiest_top_over_the_lowest_state_in_the_perfect_crystal_eV": {"r²SCAN": 1.17, "PBEsol": 1.06, "RPBE": 0.83}, "easiest_direction_less_the_perfect_crystal_eV": {"r²SCAN": -0.66, "PBEsol": -0.71, "RPBE": -0.68}, "agreement": "The methods agree on the sign. In r²SCAN, PBEsol and RPBE the migration barrier is lower along the interface. They span 0.05 eV, or 7% of the largest.", "with_the_segregation_energy_counted": {"about": "That difference plus the segregation energy is the change in the activation energy of the flux that this defect carries, while it's dilute and in equilibrium with the perfect crystal. A strongly bound one soon fills its sites, and then gains less. Another defect may carry more.", "easiest_direction_less_the_perfect_crystal_eV": {"r²SCAN": -1.06, "PBEsol": -1.08, "RPBE": -1.01}, "agreement": "The methods agree on the sign. In r²SCAN, PBEsol and RPBE that flux has a lower activation energy along the interface. They span 0.07 eV, or 6% of the largest."}, "log10_rates": {"about": "The common logarithm of (kT/h) exp(−E/kT), per second, with that migration barrier as E. The prefactor is assumed, and entropies and correlation are left out, so it may be off by a few powers of ten. It's for a defect that is already there.", "at_100_C": {"easiest direction": {"r²SCAN": -8.3, "PBEsol": -6.6, "RPBE": -2.9, "spread": 5.4}, "perfect crystal": {"r²SCAN": -17.2, "PBEsol": -16.0, "RPBE": -12.0, "spread": 5.2}}, "at_400_C": {"easiest direction": {"r²SCAN": 1.4, "PBEsol": 2.4, "RPBE": 4.4, "spread": 3.0}, "perfect crystal": {"r²SCAN": -3.5, "PBEsol": -2.9, "RPBE": -0.6, "spread": 2.9}}}}, "structures": {"of": "the Ni vacancy, at the interface, relaxed in r²SCAN", "cell_A": [[9.52, 3.2978, 0.0], [-7.616, 6.5957, 0.0], [0.0, 0.0, 25.4852]], "interface_at_z_A": 12.74, "symbols": "Si Si Si Si Si Si Si Si Si Si Si Si Si Si N N N N N N N N N N N N Ti Ti Ti Ti Ti Ti Ti Ti Ti Ti Ti Ti Ni Ni Ni Ni Ni Ni Ni Si Si Si Si Si Si Si Si Si Si Si Si Si Si Si Si Si Si Si Si Si Si Si Si Si Si Si Si Si Si Si Si Si Si Si Si Si Si Si Si Si Si Si Si Si Si Si Si Si Si Si Si Si Si Si Si Ti Ti Ti Ti Ti Ti Ti Ti Ti Ti Ti Ti N N N N N N N N N N N N Ti Ti Ti Ti Ti Ti Ti Ti Ti Ti Ti Ti N N N N N N N N N N N N Ti Ti Ti Ti Ti Ti Ti Ti Ti Ti Ti Ti Ni Ni Ni Ni Ni Ni Ni Ni Ni Ni Ni Ni Ni Ni Ni Ni Ni Ni Ni Ni Ni Ni Ni Ni Ni Ni Ni", "lowest_form_A": [[1.29, 8.69, 23.22], [-2.55, 2.26, 23.27], [-4.46, 5.4, 23.24], [1.12, 2.34, 23.24], [-0.52, 5.67, 23.22], [5.2, 2.33, 23.24], [3.0, 5.61, 23.22], [6.96, 3.38, 24.75], [5.09, 6.66, 24.75], [-6.36, 6.67, 24.65], [-0.66, 3.34, 24.75], [-2.57, 6.65, 24.65], [3.17, 3.35, 24.65], [1.26, 6.66, 24.87], [-0.64, 4.45, 20.0], [3.16, 1.16, 19.83], [2.24, 3.92, 19.96], [1.26, 6.66, 20.04], [-1.6, 7.17, 19.96], [5.09, 3.35, 19.92], [4.12, 6.12, 20.0], [7.91, 2.81, 20.0], [-2.55, 2.26, 19.97], [-3.52, 4.99, 19.92], [-6.39, 5.58, 19.96], [0.3, 1.74, 19.92], [-0.97, 2.77, 21.22], [-4.78, 6.15, 20.97], [1.93, 2.24, 20.97], [0.98, 4.98, 21.21], [-1.94, 5.49, 21.11], [4.71, 1.68, 20.97], [3.86, 4.47, 21.11], [-0.06, 7.73, 21.21], [6.62, 3.93, 21.22], [-3.79, 3.37, 21.22], [2.85, 7.26, 21.21], [-0.06, 0.11, 21.11], [-0.62, 7.78, 24.16], [5.04, 4.51, 23.9], [3.16, 7.72, 24.16], [-0.69, 1.12, 23.9], [-2.49, 4.45, 23.9], [3.16, 1.16, 23.7], [1.22, 4.47, 24.16], [3.15, 7.74, 0.91], [-0.66, 1.14, 0.76], [-2.55, 4.44, 0.76], [3.16, 1.15, 0.65], [1.25, 4.45, 0.91], [-0.65, 7.74, 0.91], [5.06, 4.45, 0.76], [1.25, 8.86, 2.38], [-2.56, 2.24, 2.42], [-4.48, 5.54, 2.36], [1.26, 2.26, 2.37], [-0.68, 5.53, 2.39], [5.07, 2.22, 2.36], [3.18, 5.52, 2.38], [5.07, 6.62, 3.94], [-6.37, 6.66, 3.91], [-0.67, 3.32, 3.95], [-2.59, 6.61, 3.91], [3.17, 3.31, 3.91], [1.25, 6.62, 3.99], [6.96, 3.34, 3.94], [3.13, 7.71, 5.51], [-0.63, 1.12, 5.5], [-2.59, 4.44, 5.48], [3.15, 1.12, 5.49], [1.25, 4.44, 5.52], [-0.64, 7.73, 5.53], [5.05, 4.38, 5.5], [-2.56, 2.2, 7.08], [-4.5, 5.54, 7.06], [1.26, 2.22, 7.08], [-0.67, 5.55, 7.08], [5.04, 2.18, 7.06], [3.15, 5.48, 7.06], [1.27, 8.81, 7.05], [5.06, 6.6, 8.49], [-6.29, 6.62, 8.75], [-0.67, 3.3, 8.48], [-2.63, 6.67, 8.73], [3.12, 3.22, 8.77], [1.25, 6.6, 8.7], [6.94, 3.33, 8.64], [-0.75, 0.96, 10.14], [-2.55, 4.45, 10.08], [3.18, 1.1, 11.75], [1.24, 4.36, 10.21], [-0.64, 7.73, 10.2], [5.07, 4.3, 10.12], [3.16, 7.64, 10.19], [-2.57, 2.12, 11.67], [-4.27, 5.21, 11.69], [0.92, 2.12, 11.67], [-0.66, 5.31, 11.68], [5.53, 2.54, 11.62], [3.21, 5.57, 11.68], [1.04, 8.88, 11.66], [-4.81, 6.14, 13.88], [-0.93, 2.85, 13.68], [-1.95, 5.58, 13.82], [4.73, 1.7, 13.83], [1.95, 2.28, 13.87], [0.97, 5.06, 13.74], [-0.01, 7.73, 13.74], [3.8, 4.44, 13.84], [2.8, 7.24, 13.71], [0.01, 0.08, 13.8], [6.68, 3.86, 13.74], [-3.87, 3.36, 13.71], [-3.2, 6.65, 15.0], [0.62, 3.39, 14.93], [-0.32, 6.09, 14.95], [6.35, 2.24, 14.97], [3.51, 2.82, 15.01], [2.54, 5.58, 14.96], [1.55, 8.31, 14.95], [5.4, 5.0, 14.91], [-5.12, 4.45, 14.95], [1.56, 0.65, 15.01], [-1.27, 1.19, 14.91], [-2.25, 3.9, 14.89], [-3.5, 4.99, 16.18], [0.29, 1.73, 16.18], [-0.64, 4.45, 16.16], [-1.59, 7.2, 16.19], [3.17, 1.17, 16.2], [2.2, 3.93, 16.19], [1.25, 6.66, 16.19], [5.08, 3.38, 16.18], [4.12, 6.12, 16.17], [-6.37, 5.56, 16.19], [7.92, 2.82, 16.17], [-2.55, 2.27, 16.13], [-1.9, 5.54, 17.45], [1.88, 2.28, 17.44], [0.94, 5.02, 17.46], [-0.01, 7.75, 17.46], [4.77, 1.72, 17.45], [3.8, 4.48, 17.45], [2.83, 7.21, 17.46], [6.66, 3.92, 17.45], [-3.82, 3.35, 17.45], [-4.78, 6.09, 17.44], [-0.04, 0.06, 17.45], [-0.98, 2.82, 17.45], [-2.23, 3.91, 18.74], [1.56, 0.61, 18.68], [0.61, 3.39, 18.73], [-0.32, 6.11, 18.76], [-3.18, 6.64, 18.68], [3.48, 2.83, 18.68], [2.52, 5.57, 18.76], [6.36, 2.26, 18.73], [5.38, 5.01, 18.74], [-5.11, 4.43, 18.73], [1.57, 8.3, 18.77], [-1.28, 1.16, 18.74], [1.25, 6.64, 1.71], [6.96, 3.38, 1.6], [5.09, 6.63, 1.6], [-6.36, 6.68, 1.56], [-0.68, 3.32, 1.61], [-2.59, 6.62, 1.56], [3.19, 3.32, 1.56], [3.17, 5.51, 4.71], [1.25, 8.83, 4.7], [-2.56, 2.22, 4.77], [-4.51, 5.52, 4.7], [1.25, 2.26, 4.71], [-0.67, 5.53, 4.72], [5.08, 2.19, 4.69], [5.02, 4.37, 7.8], [3.12, 7.69, 7.84], [-0.63, 1.07, 7.81], [-2.58, 4.47, 7.77], [3.14, 1.11, 7.78], [1.25, 4.44, 7.85], [-0.63, 7.73, 7.88], [5.13, 6.49, 10.72], [-6.37, 6.45, 11.12], [-0.74, 3.21, 10.7], [-2.47, 6.64, 11.09], [3.08, 3.33, 11.18], [1.22, 6.58, 11.08]], "top_of_the_easiest_route_A": [[1.29, 8.69, 23.22], [-2.55, 2.26, 23.27], [-4.46, 5.4, 23.24], [1.12, 2.34, 23.24], [-0.52, 5.67, 23.22], [5.2, 2.33, 23.24], [3.0, 5.61, 23.22], [6.96, 3.38, 24.75], [5.09, 6.66, 24.75], [-6.36, 6.67, 24.65], [-0.66, 3.34, 24.75], [-2.57, 6.65, 24.65], [3.17, 3.35, 24.65], [1.26, 6.66, 24.87], [-0.64, 4.45, 20.0], [3.16, 1.16, 19.83], [2.24, 3.92, 19.96], [1.26, 6.66, 20.04], [-1.6, 7.17, 19.96], [5.09, 3.35, 19.92], [4.12, 6.12, 20.0], [7.91, 2.81, 20.0], [-2.55, 2.26, 19.97], [-3.52, 4.99, 19.92], [-6.39, 5.58, 19.96], [0.3, 1.74, 19.92], [-0.97, 2.77, 21.22], [-4.78, 6.15, 20.97], [1.93, 2.24, 20.97], [0.98, 4.98, 21.21], [-1.94, 5.49, 21.11], [4.71, 1.68, 20.97], [3.86, 4.47, 21.11], [-0.06, 7.73, 21.21], [6.62, 3.93, 21.22], [-3.79, 3.37, 21.22], [2.85, 7.26, 21.21], [-0.06, 0.11, 21.11], [-0.62, 7.78, 24.16], [5.04, 4.51, 23.9], [3.16, 7.72, 24.16], [-0.69, 1.12, 23.9], [-2.49, 4.45, 23.9], [3.16, 1.16, 23.7], [1.22, 4.47, 24.16], [3.13, 7.84, 0.9], [-0.68, 1.23, 0.76], [-2.57, 4.54, 0.76], [3.14, 1.23, 0.65], [1.23, 4.55, 0.91], [-0.66, 7.84, 0.9], [5.04, 4.54, 0.75], [1.23, 9.0, 2.38], [-2.58, 2.37, 2.42], [-4.49, 5.67, 2.33], [1.24, 2.39, 2.36], [-0.7, 5.66, 2.37], [5.04, 2.36, 2.35], [3.15, 5.64, 2.36], [5.02, 6.82, 3.92], [-6.39, 6.87, 3.9], [-0.72, 3.53, 3.93], [-2.6, 6.83, 3.89], [3.13, 3.52, 3.89], [1.21, 6.86, 3.99], [6.92, 3.56, 3.93], [3.11, 7.96, 5.44], [-0.68, 1.4, 5.51], [-2.61, 4.68, 5.48], [3.11, 1.37, 5.44], [1.19, 4.68, 5.54], [-0.68, 7.96, 5.48], [4.98, 4.65, 5.49], [-2.64, 2.53, 7.07], [-4.53, 5.85, 6.98], [1.19, 2.56, 7.05], [-0.72, 5.84, 7.06], [4.97, 2.52, 7.04], [3.03, 5.8, 7.04], [1.22, 9.15, 7.06], [4.96, 6.96, 8.47], [-6.37, 6.9, 8.65], [-0.77, 3.7, 8.65], [-2.71, 7.03, 8.65], [3.0, 3.51, 8.74], [1.26, 7.01, 8.71], [6.87, 3.66, 8.43], [-0.77, 1.62, 10.1], [-2.83, 5.0, 10.09], [3.04, 1.25, 11.74], [1.08, 4.89, 10.25], [-0.72, 8.17, 10.09], [4.69, 4.79, 10.12], [-6.55, 5.69, 11.72], [-2.64, 2.6, 11.78], [-4.51, 4.28, 11.77], [0.72, 2.51, 11.68], [-0.65, 6.15, 11.66], [5.0, 2.88, 11.68], [3.09, 5.78, 11.63], [0.63, 9.34, 11.81], [-4.8, 6.07, 13.76], [-0.93, 2.8, 13.79], [-1.91, 5.49, 13.75], [4.74, 1.62, 13.82], [1.91, 2.24, 13.85], [0.96, 4.97, 13.66], [0.02, 7.68, 13.8], [3.78, 4.4, 13.8], [2.87, 7.16, 13.77], [0.02, 0.04, 13.85], [6.68, 3.86, 13.67], [-3.82, 3.3, 13.89], [-3.18, 6.59, 14.96], [0.64, 3.36, 14.98], [-0.32, 6.04, 14.96], [6.36, 2.22, 14.92], [3.51, 2.77, 14.98], [2.52, 5.52, 14.96], [1.58, 8.27, 14.97], [5.38, 4.94, 14.96], [-5.1, 4.43, 15.0], [1.59, 0.59, 14.99], [-1.29, 1.14, 14.95], [-2.23, 3.87, 14.98], [-3.49, 4.98, 16.19], [0.3, 1.69, 16.19], [-0.64, 4.43, 16.18], [-1.59, 7.17, 16.17], [3.17, 1.13, 16.18], [2.22, 3.89, 16.18], [1.27, 6.63, 16.19], [5.09, 3.32, 16.17], [4.11, 6.08, 16.2], [-6.37, 5.52, 16.21], [7.91, 2.78, 16.18], [-2.55, 2.22, 16.19], [-1.9, 5.52, 17.45], [1.89, 2.25, 17.44], [0.95, 5.0, 17.46], [-0.0, 7.73, 17.46], [4.77, 1.69, 17.44], [3.81, 4.45, 17.45], [2.83, 7.19, 17.47], [6.66, 3.89, 17.47], [-3.82, 3.34, 17.47], [-4.77, 6.08, 17.45], [-0.03, 0.04, 17.46], [-0.97, 2.79, 17.46], [-2.23, 3.9, 18.75], [1.56, 0.6, 18.68], [0.61, 3.38, 18.74], [-0.32, 6.1, 18.76], [-3.17, 6.64, 18.68], [3.48, 2.82, 18.68], [2.52, 5.56, 18.77], [6.36, 2.25, 18.73], [5.38, 5.0, 18.75], [-5.1, 4.42, 18.74], [1.57, 8.29, 18.77], [-1.28, 1.15, 18.74], [1.23, 6.77, 1.71], [6.93, 3.49, 1.59], [5.07, 6.74, 1.6], [-6.38, 6.8, 1.55], [-0.7, 3.43, 1.6], [-2.6, 6.74, 1.55], [3.17, 3.42, 1.55], [3.1, 5.73, 4.69], [1.22, 9.1, 4.7], [-2.62, 2.45, 4.76], [-4.51, 5.75, 4.64], [1.21, 2.5, 4.69], [-0.7, 5.74, 4.7], [5.04, 2.44, 4.69], [4.91, 4.73, 7.81], [3.09, 8.02, 7.71], [-0.68, 1.47, 7.82], [-2.62, 4.75, 7.78], [3.06, 1.45, 7.71], [1.15, 4.76, 7.9], [-0.7, 8.02, 7.78], [6.75, 3.91, 10.66], [4.18, 8.53, 9.94], [-0.96, 3.96, 10.99], [-2.57, 7.15, 10.99], [2.76, 3.54, 11.15], [1.28, 7.18, 11.1]]}, "notes_on_the_results": {"doubts": ["For the Ni vacancy, at the interface: at its highest point in either direction the two sides have sheared by 0.4 Å, which one defect couldn't do to a wide interface, so that barrier may depend on the cell's width."]}, "run_times": ["search for forms and paths on the learned potential PET-MAD, 2 runs (188 atoms): 2,530 to 19,491 s each on 16 vCPUs (AMD EPYC, Intel Xeon).", "r²SCAN relaxations of forms, paths and saddles in the DFT code, 56 runs (95 to 188 atoms): 139 to 8,082 s each on 8 vCPUs (AMD EPYC, Intel Xeon).", "search for forms and paths on the learned potential PET-MAD, 11 runs (95 to 188 atoms): 3 to 1,822 s each on 8 vCPUs (AMD EPYC).", "r²SCAN single point, with a search for lower electronic states, in the DFT code, 13 runs (188 atoms): 881 to 3,124 s each on 16 vCPUs (AMD EPYC, Intel Xeon, Intel Xeon 6975P-C).", "r²SCAN single point, with a search for lower electronic states, in the DFT code, 2 runs (188 atoms): 63 to 65 s each on one H100.", "PBEsol stresses of the perfect crystal, for its lattice, in the DFT code (3 atoms): 6 s on 16 vCPUs (AMD EPYC).", "PBEsol single point, with a search for lower electronic states, in the DFT code, 4 runs (188 atoms): 27 to 31 s each on one H100.", "RPBE stresses of the perfect crystal, for its lattice, in the DFT code (3 atoms): 6 s on 16 vCPUs (AMD EPYC).", "RPBE single point, with a search for lower electronic states, in the DFT code, 4 runs (188 atoms): 30 to 35 s each on one H100.", "r²SCAN single point, with a search for lower electronic states, in the DFT code (189 atoms): 58 s on one H200.", "PBEsol single point, with a search for lower electronic states, in the DFT code (189 atoms): 30 s on one H200.", "RPBE single point, with a search for lower electronic states, in the DFT code (189 atoms): 34 s on one H200.", "r²SCAN single point, with a search for lower electronic states, in the DFT code, 11 runs (95 to 96 atoms): 343 to 577 s each on 8 vCPUs (AMD EPYC, Intel Xeon).", "PBEsol single point, with a search for lower electronic states, in the DFT code, 3 runs (95 to 96 atoms): 185 to 255 s each on 8 vCPUs (AMD EPYC).", "RPBE single point, with a search for lower electronic states, in the DFT code, 3 runs (95 to 96 atoms): 249 to 290 s each on 8 vCPUs (AMD EPYC, Intel Xeon)."]}